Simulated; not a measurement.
{"material": "Fm-3m ThP(100) on P4₁2₁2 TeO₂(101)", "family": "metals on semiconductors and insulators", "design": {"substrate": "TeO2", "film": "ThP", "fit": 1}, "method": "One abrupt interface between two stoichiometric slabs in vacuum, at 0 K, with the film strained to the substrate. Indices are on the axes of each space group's standard setting. Each crystal was relaxed beforehand in r²SCAN+rVV10 in VASP. The learned potential PET-MAD ranked its faces and endings, and with D3 chose the arrangement, and but for magnetic metals and some other magnets set the film's thinning and inner displacements and each slab's far face, which DFT holds as they are. r²SCAN+rVV10 in our DFT code (PAW, 480 eV, dipole correction) relaxed up to 6 Å on each side of the interface, and the same atoms of each slab alone, for up to three pairs of endings. The values are those of the pair with the highest work of separation less the cost of its two cuts, which is the potential's less what the bare slabs gain in DFT. Band edges are those of the unstrained bulk crystals in HSE06, plus any spin–orbit shift from r²SCAN in VASP, lined up by the atoms' potentials in each slab's middle, and followed to the interface along any field there.", "check_against_measurements": {"summary": "The barriers were compared with published measurements on 249 pairs, whatever face was measured and with a pair's two barriers related by its measured gap, and were 0.45 eV off for electrons and 0.53 for holes (root mean square), with the largest misses on wide gaps. Their differences between two substrates under one metal beat predicting none, though for electrons only narrowly without the gaps of over 5 eV, but those between two metals on one substrate didn't: they were 0.44 eV off against 0.38, though 70% of those measured at 0.2 eV or more had the right sign. The works were compared with those of 62 pairs, mostly from liquid drops on ceramics or glass and then raised by 28% (the median by which the solid metals' calculated surface energies exceed their liquids' measured surface tensions), and were 0.76 J/m² too high on average, most of all on nitrides, SiC and diamond, and their differences were worse than predicting none (1.04 against 0.54 J/m²). The dipole is unchecked. Where two metals' barriers were calculated to differ by 0.65 eV or more, the measured difference was typically a third of that, so a ranking of metals is the calculation's, and may not hold in real contacts. The 25 electron barriers that were calculated at 0.6 eV or less, with 1.5 eV or more for holes, were 0.5 eV too low on average. About a fifth of the library was added after this comparison: most of its magnets, ordered alloys and semimetals, every crystal of over 24 atoms, and those with Pr, Nd or a noble gas. Eleven electron barriers with those metals, seven of them Cr's, were then 0.77 eV off, or 0.43 without Cr on BN, which was 2.2 eV too low. Three more were stopped unfinished.", "properties": {"electron barrier": {"bar": "missed, with an error in a change of substrate of 0.63 eV, against a bar of 0.40 and 1.31 for predicting no change", "least_change_taken_as_resolved": "0.65 eV"}, "hole barrier": {"bar": "missed, with an error in a change of substrate of 0.80 eV, against a bar of 0.40 and 1.71 for predicting no change", "least_change_taken_as_resolved": "0.8 eV"}}, "failed": {"a barrier's change between two metals on one substrate": "an error of 0.44 eV, against a bar of 0.40 and 0.38 for predicting no change", "work of separation": "an error in a change of 1.04 J/m², against a bar of 0.45 and 0.54 for predicting no change"}}, "known_limit": "Against measurements of liquid metals on crystals with a gap, this method's works of separation did worse than predicting no change. They are those of ideal, clean faces, and can be many times the measured ones, above all on diamond, SiC and nitrides.", "warnings": ["Nothing tests how far the two crystals would react in time, or whether this interface could be grown. Other faces, endings or oxygen contents can give very different values."], "caution": "Some of these results are doubtful; see the notes after them.", "substrate": {"formula": "TeO2", "space_group": "P4_12_12", "lattice_lengths_A": [4.776, 4.776, 7.6], "face": "(101)", "cells_in_the_ending": 1, "outer_planes_before_relaxing": "TeO₂, TeO at 0.9 Å, O at 1.2 Å, TeO at 1.7 Å", "on_the_relaxed_bare_face": "each element's outermost atom lies at a depth of 0.0 Å for O and 0.1 Å for Te", "hse06_gap_eV": 4.13, "r2scan_rvv10_gap_without_spin_orbit_coupling_eV": 3.46, "spin_orbit_coupling_included": true, "bare_ionisation_energy_eV": 7.07, "bare_electron_affinity_eV": 2.94}, "film": {"formula": "ThP", "space_group": "Fm-3m", "lattice_lengths_A": [5.854, 5.854, 5.854], "face": "(100)", "cells_in_the_ending": 1, "outer_planes_before_relaxing": "ThP, ThP at 2.9 Å", "on_the_relaxed_bare_face": "each element's outermost atom lies at a depth of 0.0 Å for P and 0.2 Å for Th", "note": "The lattice lengths are the unstrained crystal's, and the bare levels the strained film's.", "bare_work_function_eV": 2.88}, "fit": "5 cells of ThP(100) on 2 of TeO₂(101), with [031] along [10-1], in 85.7 Å² and 160 atoms; the film is strained by +3.2% and −3.0% in the plane and +0.2% along its normal", "values": {"electron_barrier_eV": 0.81, "hole_barrier_eV": 3.32, "work_of_separation_J_per_m2": 2.2, "shortest_distance_across_A": 2.15, "interface_dipole_eV": -0.87}, "standard_errors": {}, "definitions": {"electron_barrier_eV": "The substrate's conduction edge less the Fermi level.", "hole_barrier_eV": "The Fermi level less the substrate's valence edge.", "work_of_separation_J_per_m2": "The energy to part the interface into two relaxed slabs, with the film still strained.", "shortest_distance_across_A": "The shortest distance between an atom of the substrate and one of the film.", "interface_dipole_eV": "How far joining raises the film's levels against the substrate's, from where a common vacuum level puts them."}, "search": ["the learned potential PET-MAD, with D3's dispersion, relaxed 32 placings, and has a work of separation of 2.20 J/m² for this one", "TeO₂ ends, before relaxing and in one cell of its face, in TeO₂, TeO at 0.9 Å, O at 1.2 Å, TeO at 1.7 Å", "ThP ends, before relaxing and in one cell of its face, in ThP, ThP at 2.9 Å"], "other_endings": [], "bonding": "shortest distance across 2.15 Å (Th–O, the film's atom first); contacts within 1.17 times their covalent radii and 0.7 Å of both atoms' shortest: Th–O 10.5 per nm² at 2.15–2.59 Å, P–Te 1.2 per nm² at 2.47 Å, Th–Te 1.2 per nm² at 3.10 Å", "structure": {"cell_A": [[0.0, 8.976, 0.0], [-9.552, 0.0, 0.0], [0.0, 0.0, 44.8]], "symbols": "Te O O O Te O O Te O O O Te Te O O O Te O O Te O O O Te Te O O O Te O O Te O O O Te Te O O O Te O O Te O O O Te Te O O O Te O O Te O O O Te Te O O O Te O O Te O O O Te Te O O O Te O O Te O O O Te Te O O O Te O O Te O O O Te Te O O O Te O O Te O O O Te Te O O O Te O O Te O O O Te Th P Th P Th P Th P Th P Th P Th P Th P Th P Th P Th P Th P Th P Th P Th P Th P Th P Th P Th P Th P", "substrate_atoms": 120, "positions_from_the_learned_potential_A": [[-0.04, 7.47, 7.16], [-4.05, 5.41, 7.3], [-0.91, 0.23, 7.06], [-0.75, 2.97, 7.56], [-2.1, 1.7, 7.89], [-1.4, 6.71, 8.24], [-3.74, 8.15, 8.65], [-4.61, 4.39, 8.79], [-3.21, 3.12, 9.04], [-3.16, 5.57, 9.93], [-1.66, 1.05, 9.63], [-2.5, 7.32, 9.92], [-0.09, 1.4, 11.07], [-4.12, 7.74, 11.23], [-0.65, 3.18, 11.29], [-1.15, 5.8, 11.79], [-2.28, 4.29, 12.09], [-1.23, 0.51, 12.3], [-3.62, 1.86, 12.72], [-4.67, 7.05, 12.92], [-3.54, 5.57, 13.21], [-3.04, 8.14, 13.73], [-1.73, 3.69, 13.8], [-2.5, 0.96, 13.93], [-0.11, 3.95, 15.13], [-4.12, 1.22, 15.26], [-0.66, 5.74, 15.33], [-1.16, 8.32, 15.85], [-2.28, 6.83, 16.14], [-1.23, 3.05, 16.34], [-3.62, 4.4, 16.76], [-4.67, 0.62, 16.96], [-3.54, 8.11, 17.25], [-3.04, 1.71, 17.77], [-1.73, 6.23, 17.84], [-2.5, 3.5, 17.98], [-0.11, 6.49, 19.17], [-4.12, 3.76, 19.31], [-0.66, 8.29, 19.37], [-1.16, 1.88, 19.89], [-2.28, 0.4, 20.18], [-1.23, 5.59, 20.39], [-3.62, 6.94, 20.8], [-4.61, 3.22, 21.06], [-3.64, 1.61, 21.45], [-2.91, 4.15, 21.68], [-1.71, 8.83, 21.91], [-2.56, 6.01, 22.05], [-0.01, 8.81, 23.13], [-4.18, 5.99, 23.3], [-0.59, 1.65, 23.66], [-1.59, 5.02, 24.1], [-1.93, 2.09, 24.97], [-1.16, 7.84, 24.29], [-3.12, 0.7, 24.57], [-4.14, 4.67, 24.79], [-4.54, 3.25, 27.14], [-1.75, 4.31, 26.93], [-0.97, 1.47, 26.57], [-3.58, 8.16, 26.67], [-4.82, 7.47, 7.16], [-8.83, 5.41, 7.3], [-5.68, 0.23, 7.06], [-5.52, 2.97, 7.56], [-6.88, 1.7, 7.89], [-6.18, 6.71, 8.24], [-8.52, 8.15, 8.65], [-9.38, 4.39, 8.79], [-7.99, 3.12, 9.04], [-7.93, 5.57, 9.93], [-6.44, 1.05, 9.63], [-7.28, 7.32, 9.92], [-4.87, 1.4, 11.07], [-8.89, 7.74, 11.23], [-5.42, 3.18, 11.29], [-5.92, 5.8, 11.79], [-7.05, 4.29, 12.09], [-6.01, 0.51, 12.3], [-8.4, 1.86, 12.72], [-9.44, 7.05, 12.92], [-8.32, 5.57, 13.21], [-7.82, 8.14, 13.73], [-6.51, 3.69, 13.8], [-7.27, 0.96, 13.93], [-4.88, 3.95, 15.13], [-8.9, 1.22, 15.26], [-5.43, 5.74, 15.33], [-5.93, 8.32, 15.85], [-7.05, 6.83, 16.14], [-6.01, 3.05, 16.34], [-8.4, 4.4, 16.76], [-9.44, 0.62, 16.96], [-8.32, 8.11, 17.25], [-7.82, 1.71, 17.77], [-6.51, 6.23, 17.84], [-7.27, 3.5, 17.98], [-4.88, 6.49, 19.17], [-8.9, 3.76, 19.31], [-5.43, 8.29, 19.37], [-5.93, 1.88, 19.89], [-7.05, 0.4, 20.18], [-6.01, 5.59, 20.39], [-8.4, 6.94, 20.8], [-9.44, 3.15, 21.01], [-8.35, 1.65, 21.36], [-7.8, 4.23, 21.9], [-6.44, 8.79, 21.91], [-7.22, 6.03, 22.01], [-4.85, 0.14, 23.14], [-8.67, 6.42, 23.56], [-5.68, 1.63, 23.92], [-6.25, 4.59, 24.77], [-7.4, 3.09, 24.71], [-5.86, 7.86, 24.34], [-8.38, 0.2, 24.92], [-0.33, 6.09, 25.01], [-8.9, 4.15, 25.55], [-7.32, 7.03, 26.6], [-7.27, 2.45, 26.54], [-6.8, 8.67, 25.82], [-2.61, 2.49, 37.53], [-9.3, 3.39, 37.74], [-9.3, 3.4, 34.74], [-2.61, 2.5, 34.75], [-2.62, 2.5, 31.9], [-9.3, 3.39, 31.84], [-9.45, 3.3, 27.68], [-2.53, 2.42, 29.19], [-6.43, 4.29, 37.53], [-3.57, 5.19, 37.74], [-3.56, 5.19, 34.74], [-6.43, 4.29, 34.75], [-6.42, 4.27, 31.83], [-3.58, 5.18, 31.74], [-3.42, 4.93, 28.06], [-6.73, 4.25, 29.05], [-4.52, 7.88, 37.53], [-1.66, 8.78, 37.74], [-1.65, 8.78, 34.74], [-4.52, 7.88, 34.75], [-4.48, 7.88, 31.84], [-1.62, 8.77, 31.75], [-1.53, 8.9, 28.79], [-4.62, 7.81, 29.03], [-8.34, 0.7, 37.53], [-5.48, 1.6, 37.74], [-5.47, 1.6, 34.74], [-8.34, 0.7, 34.75], [-8.3, 0.74, 31.84], [-5.47, 1.6, 31.69], [-5.56, 1.8, 28.3], [-8.34, 0.73, 28.92], [-0.7, 6.08, 37.53], [-7.39, 6.98, 37.74], [-7.39, 6.99, 34.74], [-0.7, 6.09, 34.75], [-0.73, 6.04, 31.82], [-7.39, 6.99, 31.79], [-7.46, 6.92, 28.84], [-0.64, 6.16, 28.95]], "relaxed_positions_A": [[-0.04, 7.47, 7.16], [-4.05, 5.41, 7.3], [-0.91, 0.23, 7.06], [-0.75, 2.97, 7.56], [-2.1, 1.7, 7.89], [-1.4, 6.71, 8.24], [-3.74, 8.15, 8.65], [-4.61, 4.39, 8.79], [-3.21, 3.12, 9.04], [-3.16, 5.57, 9.93], [-1.66, 1.05, 9.63], [-2.5, 7.32, 9.92], [-0.09, 1.4, 11.07], [-4.12, 7.74, 11.23], [-0.65, 3.18, 11.29], [-1.15, 5.8, 11.79], [-2.28, 4.29, 12.09], [-1.23, 0.51, 12.3], [-3.62, 1.86, 12.72], [-4.67, 7.05, 12.92], [-3.54, 5.57, 13.21], [-3.04, 8.14, 13.73], [-1.73, 3.69, 13.8], [-2.5, 0.96, 13.93], [-0.11, 3.95, 15.13], [-4.12, 1.22, 15.26], [-0.66, 5.74, 15.33], [-1.16, 8.32, 15.85], [-2.28, 6.83, 16.14], [-1.23, 3.05, 16.34], [-3.62, 4.4, 16.76], [-4.67, 0.62, 16.96], [-3.54, 8.11, 17.25], [-3.04, 1.71, 17.77], [-1.73, 6.23, 17.84], [-2.5, 3.5, 17.98], [-0.11, 6.49, 19.17], [-4.12, 3.76, 19.31], [-0.66, 8.29, 19.37], [-1.16, 1.88, 19.89], [-2.28, 0.4, 20.18], [-1.23, 5.59, 20.39], [-3.62, 6.94, 20.8], [-4.61, 3.2, 21.05], [-3.62, 1.61, 21.38], [-2.92, 4.13, 21.69], [-1.71, 8.81, 21.9], [-2.58, 5.97, 22.07], [-0.09, 8.81, 23.18], [-4.22, 5.95, 23.25], [-0.67, 1.62, 23.7], [-1.64, 4.96, 24.16], [-2.0, 2.12, 25.06], [-1.18, 7.79, 24.33], [-3.19, 0.76, 24.64], [-4.22, 4.66, 24.76], [-4.31, 3.25, 26.91], [-1.63, 4.33, 26.91], [-1.01, 1.44, 26.58], [-3.65, 8.09, 26.63], [-4.82, 7.47, 7.16], [-8.83, 5.41, 7.3], [-5.68, 0.23, 7.06], [-5.52, 2.97, 7.56], [-6.88, 1.7, 7.89], [-6.18, 6.71, 8.24], [-8.52, 8.15, 8.65], [-9.38, 4.39, 8.79], [-7.99, 3.12, 9.04], [-7.93, 5.57, 9.93], [-6.44, 1.05, 9.63], [-7.28, 7.32, 9.92], [-4.87, 1.4, 11.07], [-8.89, 7.74, 11.23], [-5.42, 3.18, 11.29], [-5.92, 5.8, 11.79], [-7.05, 4.29, 12.09], [-6.01, 0.51, 12.3], [-8.4, 1.86, 12.72], [-9.44, 7.05, 12.92], [-8.32, 5.57, 13.21], [-7.82, 8.14, 13.73], [-6.51, 3.69, 13.8], [-7.27, 0.96, 13.93], [-4.88, 3.95, 15.13], [-8.9, 1.22, 15.26], [-5.43, 5.74, 15.33], [-5.93, 8.32, 15.85], [-7.05, 6.83, 16.14], [-6.01, 3.05, 16.34], [-8.4, 4.4, 16.76], [-9.44, 0.62, 16.96], [-8.32, 8.11, 17.25], [-7.82, 1.71, 17.77], [-6.51, 6.23, 17.84], [-7.27, 3.5, 17.98], [-4.88, 6.49, 19.17], [-8.9, 3.76, 19.31], [-5.43, 8.29, 19.37], [-5.93, 1.88, 19.89], [-7.05, 0.4, 20.18], [-6.01, 5.59, 20.39], [-8.4, 6.94, 20.8], [-9.43, 3.15, 21.02], [-8.35, 1.64, 21.33], [-7.81, 4.22, 21.86], [-6.44, 8.78, 21.88], [-7.26, 6.02, 22.02], [-4.87, 0.18, 23.12], [-8.75, 6.25, 23.51], [-5.64, 1.74, 23.74], [-6.23, 4.59, 24.63], [-7.39, 3.07, 24.66], [-5.91, 7.95, 24.28], [-8.39, 0.18, 24.87], [-0.34, 5.97, 25.02], [-8.81, 4.1, 25.59], [-7.38, 7.0, 26.49], [-7.0, 2.38, 26.35], [-6.86, 8.67, 25.81], [-2.53, 2.5, 37.45], [-9.22, 3.4, 37.66], [-9.21, 3.41, 34.66], [-2.52, 2.51, 34.67], [-2.51, 2.53, 31.82], [-9.19, 3.41, 31.69], [-9.44, 3.38, 27.83], [-2.53, 2.43, 29.11], [-6.35, 4.3, 37.45], [-3.49, 5.2, 37.66], [-3.48, 5.2, 34.66], [-6.35, 4.3, 34.67], [-6.33, 4.28, 31.74], [-3.47, 5.21, 31.64], [-3.37, 4.94, 28.09], [-6.5, 4.31, 28.91], [-4.44, 7.89, 37.45], [-1.58, 8.79, 37.66], [-1.57, 8.79, 34.66], [-4.43, 7.9, 34.67], [-4.38, 7.9, 31.77], [-1.53, 8.79, 31.64], [-1.44, 8.92, 28.64], [-4.49, 7.81, 28.94], [-8.26, 0.71, 37.45], [-5.4, 1.61, 37.66], [-5.39, 1.61, 34.66], [-8.26, 0.71, 34.67], [-8.21, 0.75, 31.74], [-5.38, 1.6, 31.63], [-5.38, 1.85, 28.14], [-8.22, 0.73, 28.82], [-0.62, 6.1, 37.45], [-7.31, 6.99, 37.66], [-7.3, 7.0, 34.66], [-0.61, 6.1, 34.67], [-0.62, 6.06, 31.73], [-7.28, 7.0, 31.71], [-7.36, 6.93, 28.79], [-0.56, 6.18, 28.89]], "largest_force_eV_per_A": 0.097}, "notes_on_the_results": {"warnings": ["The joined cell has rearranged, moving an atom of O in TeO₂ by 3.0 Å, and another search could end elsewhere.", "The crystals have begun to react or mix, and the values include that. These atoms have lost at least half of their shortest bonds to their own crystal, and are bonded to the other: 1 Te of TeO₂ (from O to Th), 3 O of TeO₂ (from Te to Th) and 1 Te of TeO₂ (from O to P)."]}, "run_times": ["structure search with the learned potential PET-MAD and D3 (160 atoms): 403 s on 16 vCPUs (Intel Xeon).", "r²SCAN+rVV10 potentials and edges of a bulk crystal in our DFT code (12 atoms): 5 s on 16 vCPUs (AMD EPYC).", "HSE06 band edges of a bulk crystal in our DFT code (12 atoms): 10 s on 16 vCPUs (AMD EPYC).", "r²SCAN+rVV10 relaxation of a slab in our DFT code, 3 runs (40 to 160 atoms): 38 to 767 s each on 16 vCPUs (AMD EPYC).", "r²SCAN+rVV10 single point of a slab in our DFT code, 3 runs (40 to 160 atoms): 17 to 253 s each on 16 vCPUs (AMD EPYC)."]}